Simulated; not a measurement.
{"formula": "Au(AsF6)F", "space_group": "P2_1/c", "property": "band gap", "method": {"name": "HSE06, without phonons or spin–orbit coupling, but for the values that name the coupling", "program": "dft", "known_error": "We have no test on such magnets, and in our tests on 44 magnetic insulators of 3d metals HSE06 missed the measured gap by 0.7 eV on average."}, "notes": ["That is with the moments along c, and is only an estimate, since a magnet's band edges may be other states in the two methods.", "Coordinates of k are in the reciprocal axes of the conventional cell.", "The remaining notes are on the crystal's structure and ground state.", "r²SCAN+rVV10 can choose the wrong magnetic order, or give one to a crystal that really has none."], "caution": "The crystal's structure or ground state is in some doubt; see the notes after the results.", "structure": {"cell": {"a": 7.617, "b": 9.365, "c": 7.751, "beta": 110}, "sites": [["Au", "4e", 0.1888, 0.2508, 0.39], ["As", "4e", 0.3272, 0.5546, 0.1897], ["F", "4e", 0.1755, 0.6973, 0.1341], ["F", "4e", 0.1702, 0.0255, 0.7944], ["F", "4e", 0.1792, 0.0263, 0.4769], ["F", "4e", 0.1766, 0.177, 0.1362], ["F", "4e", 0.4546, 0.6268, 0.3962], ["F", "4e", 0.4634, 0.626, 0.0773], ["F", "4e", 0.4507, 0.1025, 0.7349]], "relaxed_in": "r²SCAN+rVV10", "starting_structure": "a guess, made by putting other elements into another crystal's structure, and relaxing or resizing it with learned potentials"}, "values": {"band_gap_eV": 2.88, "gap_type": "direct", "valence_top_at": "zone-boundary point k = (0, 0, 0.5)", "conduction_bottom_at": "zone-boundary point k = (0, 0, 0.5)", "least_direct_gap_eV": 2.88, "band_gap_with_spin_orbit_eV": 2.67, "sizes_of_the_largest_moments_within_atomic_spheres_μB": {"Au": 0.57}}, "ground_state": {"method": "r²SCAN+rVV10", "program": "dft", "energy_above_hull_meV_per_atom": 10, "band_gap_eV": 1.29, "band_gap_with_spin_orbit_eV": 1.08, "magnetic_order": "antiferromagnetic"}, "notes_on_the_results": {"notes": ["The valence bands are as high at the zone-boundary point k = (0.5, 0, −0.5), to within 0.01 eV.", "The gap with spin–orbit coupling is HSE06's, less the 0.21 eV that the coupling takes from the gap in r²SCAN+rVV10 on this structure.", "The remaining notes are on the crystal's structure and ground state.", "Learned potentials relaxed some other structures of this formula and put them higher, and DFT didn't calculate them, so one may still be lower.", "The ground state's band edges weren't searched for again with spin–orbit coupling, so its gap with that may be too wide."]}, "run_times": {"this_property": ["HSE06 single point with band energies (36 atoms, 20 k-points, bands at 8 k-points, spin-polarised): 87 s on 32 vCPUs (AMD EPYC)."]}}